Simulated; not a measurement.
{"formula": "Pt3AlSi5", "space_group": "C2/c", "property": "electric field gradients and quadrupole couplings", "method": {"name": "r²SCAN", "program": "dft", "known_error": "In our tests on 74 crystals, 83 quadrupole couplings of various elements lay typically 10% from the measured ones, and within 25% four times in five, though small ones can be far off."}, "notes": ["Spin–orbit coupling is left out, which can move the gradients at and beside Pt. In our tests it moved some heavy elements' by next to nothing, and Bi's in Bi₂Se₃ by over half."], "caution": "Some of these results are doubtful; see the notes after them.", "structure": {"cell": {"a": 12.958, "b": 5.738, "c": 8.164, "beta": 108.77}, "sites": [["Pt", "4a", 0, 0, 0], ["Pt", "8f", 0.17, 0.4902, 0.3354], ["Al", "4e", 0, 0.7419, 0.25], ["Si", "4e", 0, 0.2466, 0.25], ["Si", "8f", 0.1637, 0.2541, 0.586], ["Si", "8f", 0.166, 0.2481, 0.0796]], "relaxed_in": "r²SCAN", "starting_structure": "a guess, made by putting other elements into another crystal's structure, and relaxing or resizing it with learned potentials"}, "values": {"sites": null}, "ground_state": {"method": "r²SCAN", "program": "dft", "energy_above_hull_meV_per_atom": 0, "magnetic_order": "none"}, "notes_on_the_results": {"notes": ["The gradients are for atoms at rest. Vzz is the tensor's principal value of largest size, in 10²¹ V/m², and η its asymmetry. A site's number counts its element's sites in the structure's order. None is given as a value, since a gradient at Pt didn't settle.", "The gradient at Pt1 didn't settle, since its Vzz of about +1.99 changes by 0.92 on a coarser mesh of k-points.", "At Pt2, Vzz = +3.19 at 82° to its shortest bond (to Si) and η = 0.88. A coarser mesh of k-points changes it by 19%.", "By Löwdin's projections, Pt2's d orbitals hold 8.89 electrons, and dxy + dx²−y² − (dxz + dyz)/2 − dz² is +0.03, with z along the axis of Vzz. These counts move charge from anions to cations, so they compare only between sites with like neighbours, and to about 0.03 electron. A positive imbalance makes Vzz more positive, but uneven p orbitals, which aren't counted, often outweigh it.", "Vzz at other sites: Al −0.10, Si1 −1.48, Si2 −0.92, Si3 −0.81.", "At another element's site that isn't called unsure, a coarser mesh of k-points may change the gradient by up to a quarter, or by 0.04 × 10²¹ V/m² where it is small."]}, "run_times": {"this_property": ["r²SCAN single point with electric field gradients, 2 runs (18 atoms, 800 eV cutoff): 27 s (288 k-points) and 55 s (672 k-points) on 16 vCPUs (AMD EPYC).", "r²SCAN single point (18 atoms, 288 k-points): 17 s on 16 vCPUs (AMD EPYC).", "Together these used 26 vCPU-minutes."]}}